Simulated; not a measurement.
{"formula": "BaCu7Zn5", "space_group": "Imm2", "property": "plasma frequency and Fermi velocity", "method": {"name": "r²SCAN", "program": "The DFT code and BoltzTraP2 26.3.1", "known_error": "In our tests on 28 metals, its plasma frequencies missed the measured ones by 13% in the median and were mostly too high, most of all in the magnets Fe and FeSn, at 1.7 and 2.6 times the measured."}, "notes": ["BoltzTraP2 interpolated the bands from 3357 irreducible k-points. The sums over the Fermi surface are at 300 K, without spin–orbit coupling. The plasma frequency is Drude's, unscreened. All electrons are taken to have one mean free path λ, which isn't calculated. Correlations that make electrons heavier are left out."], "values": {"plasma_frequency_eV": 4.95, "rms_fermi_velocity_1e5_m_per_s": 5.95, "resistivity_times_mean_free_path_1e-16_ohm_m2": 13.0, "lowest_plasma_frequency_eV": 4.86, "highest_plasma_frequency_eV": 5.02, "resistivity_times_mean_free_path_along_best_axis_1e-16_ohm_m2": 12.7, "resistivity_times_mean_free_path_along_worst_axis_1e-16_ohm_m2": 13.4}, "structure": {"cell": {"a": 4.85, "b": 9.066, "c": 8.985}, "sites": [["Ba", "2a", 0, 0, 0], ["Cu", "2a", 0, 0, 0.3626], ["Cu", "2a", 0, 0, 0.6435], ["Cu", "2b", 0, 0.5, 0.2412], ["Cu", "4d", 0, 0.2368, 0.5047], ["Cu", "4d", 0, 0.3582, 0.0061], ["Zn", "2b", 0, 0.5, 0.7641], ["Zn", "8e", 0.2512, 0.2469, 0.7545]], "relaxed_in": "r²SCAN", "starting_structure": "a guess, made by putting other elements into a known structure and scaling its cell"}, "ground_state": {"method": "r²SCAN", "program": "dft", "energy_above_hull_meV_per_atom": 114, "magnetic_order": "none"}, "notes_on_the_results": {"notes": ["The plasma frequency is 5.02 eV along a, 4.97 along b and 4.86 along c, with a root mean square of 4.95. On their own k-mesh, these sums have 0.40 states per eV and atom at the Fermi level.", "The resistivity times λ is 12.7 × 10⁻¹⁶ Ω m² along a, 12.8 along b and 13.4 along c, with a harmonic mean of 13.0."]}, "run_times": {"this_property": ["r²SCAN single point with band energies, 13 runs (13 atoms, 256 k-points): from 21 s (bands at 192 k-points) to 2.3 min (bands at 610 k-points) on 16 vCPUs, summing to 15 min.", "BoltzTraP2, band interpolation and Boltzmann transport, 4 runs (13 atoms, 7 bands): from 8 s (71 irreducible k-points) to 18 s (1,220 irreducible k-points) on 4 vCPUs (AMD EPYC), summing to 48 s.", "BoltzTraP2, band interpolation and Boltzmann transport (13 atoms, 7 bands, 3,357 irreducible k-points): 36 s on 32 vCPUs (AMD EPYC).", "Together these used 4.4 vCPU-hours."]}}